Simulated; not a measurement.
{"material": "I-4 Ti₃Ge(100) on Pna2₁ MgSiN₂(010)", "family": "metals on semiconductors and insulators", "design": {"substrate": "MgSiN2", "film": "Ti3Ge", "fit": 1}, "method": "One abrupt interface between two stoichiometric slabs in vacuum, at 0 K, with the film strained to the substrate. Indices are on the axes of each space group's standard setting. Each crystal was relaxed beforehand in r²SCAN+rVV10 in VASP. The learned potential PET-MAD ranked its faces and endings, and with D3 chose the arrangement, and but for magnetic metals and some other magnets set the film's thinning and inner displacements and each slab's far face, which DFT holds as they are. r²SCAN+rVV10 in our DFT code (PAW, 480 eV, dipole correction) relaxed up to 6 Å on each side of the interface, and the same atoms of each slab alone, for up to three pairs of endings. The values are those of the pair with the highest work of separation less the cost of its two cuts, which is the potential's less what the bare slabs gain in DFT. Band edges are those of the unstrained bulk crystals in HSE06, plus any spin–orbit shift from r²SCAN in VASP, lined up by the atoms' potentials in each slab's middle, and followed to the interface along any field there.", "check_against_measurements": {"summary": "The barriers were compared with published measurements on 249 pairs, whatever face was measured and with a pair's two barriers related by its measured gap, and were 0.45 eV off for electrons and 0.53 for holes (root mean square), with the largest misses on wide gaps. Their differences between two substrates under one metal beat predicting none, though for electrons only narrowly without the gaps of over 5 eV, but those between two metals on one substrate didn't: they were 0.44 eV off against 0.38, though 70% of those measured at 0.2 eV or more had the right sign. The works were compared with those of 62 pairs, mostly from liquid drops on ceramics or glass and then raised by 28% (the median by which the solid metals' calculated surface energies exceed their liquids' measured surface tensions), and were 0.76 J/m² too high on average, most of all on nitrides, SiC and diamond, and their differences were worse than predicting none (1.04 against 0.54 J/m²). The dipole is unchecked. Where two metals' barriers were calculated to differ by 0.65 eV or more, the measured difference was typically a third of that, so a ranking of metals is the calculation's, and may not hold in real contacts. The 25 electron barriers that were calculated at 0.6 eV or less, with 1.5 eV or more for holes, were 0.5 eV too low on average. About a fifth of the library was added after this comparison: most of its magnets, ordered alloys and semimetals, every crystal of over 24 atoms, and those with Pr, Nd or a noble gas. Eleven electron barriers with those metals, seven of them Cr's, were then 0.77 eV off, or 0.43 without Cr on BN, which was 2.2 eV too low. Three more were stopped unfinished.", "properties": {"electron barrier": {"bar": "missed, with an error in a change of substrate of 0.63 eV, against a bar of 0.40 and 1.31 for predicting no change", "least_change_taken_as_resolved": "0.65 eV"}, "hole barrier": {"bar": "missed, with an error in a change of substrate of 0.80 eV, against a bar of 0.40 and 1.71 for predicting no change", "least_change_taken_as_resolved": "0.8 eV"}}, "failed": {"a barrier's change between two metals on one substrate": "an error of 0.44 eV, against a bar of 0.40 and 0.38 for predicting no change", "work of separation": "an error in a change of 1.04 J/m², against a bar of 0.45 and 0.54 for predicting no change"}}, "known_limit": "Against measurements of liquid metals on crystals with a gap, this method's works of separation did worse than predicting no change. They are those of ideal, clean faces, and can be many times the measured ones, above all on diamond, SiC and nitrides.", "warnings": ["Nothing tests how far the two crystals would react in time, or whether this interface could be grown. Other faces, endings or oxygen contents can give very different values."], "substrate": {"formula": "MgSiN2", "space_group": "Pna2_1", "lattice_lengths_A": [5.261, 6.445, 4.974], "face": "(010)", "cells_in_the_ending": 1, "outer_planes_before_relaxing": "MgSiN, N at 0.4 Å, MgSiN at 1.7 Å, N at 2.0 Å", "on_the_relaxed_bare_face": "each element's outermost atom lies at a depth of 0.0 Å for N, 0.2 Å for Mg and 0.5 Å for Si", "hse06_gap_eV": 5.59, "r2scan_rvv10_gap_without_spin_orbit_coupling_eV": 4.77, "spin_orbit_coupling_included": false, "bare_ionisation_energy_eV": 6.52, "bare_electron_affinity_eV": 0.94}, "film": {"formula": "Ti3Ge", "space_group": "I-4", "lattice_lengths_A": [10.184, 10.184, 5.129], "face": "(100)", "cells_in_the_ending": 1, "outer_planes_before_relaxing": "TiGe, Ti₂ at 0.7 Å, Ti at 1.2 Å, TiGe at 1.7 Å", "on_the_relaxed_bare_face": "each element's outermost atom lies at a depth of 0.0 Å for Ge and 0.1 Å for Ti", "note": "The lattice lengths are the unstrained crystal's, and the bare levels the strained film's.", "bare_work_function_eV": 3.92}, "fit": "1 cell of Ti₃Ge(100) on 2 of MgSiN₂(010), with [001] along [100], in 52.3 Å² and 144 atoms; the film is strained by +2.6% and −2.3% in the plane and +0.3% along its normal", "values": {"electron_barrier_eV": 2.37, "hole_barrier_eV": 3.22, "work_of_separation_J_per_m2": 2.84, "shortest_distance_across_A": 1.88, "interface_dipole_eV": 0.62}, "standard_errors": {"work_of_separation_J_per_m2": 0.06, "electron_barrier_eV": 0.06, "hole_barrier_eV": 0.06, "interface_dipole_eV": 0.05, "shortest_distance_across_A": 0.01}, "definitions": {"electron_barrier_eV": "The substrate's conduction edge less the Fermi level.", "hole_barrier_eV": "The Fermi level less the substrate's valence edge.", "work_of_separation_J_per_m2": "The energy to part the interface into two relaxed slabs, with the film still strained.", "shortest_distance_across_A": "The shortest distance between an atom of the substrate and one of the film.", "interface_dipole_eV": "How far joining raises the film's levels against the substrate's, from where a common vacuum level puts them.", "standard_errors": "Rough allowances for tied endings, a field in a slab, charge in r²SCAN's bands or a semimetal's gap on the k-mesh. They aren't statistical, and leave out the method's own error."}, "search": ["the learned potential PET-MAD, with D3's dispersion, relaxed 120 placings of 6 pairs of endings, and has a work of separation of 3.06 J/m² for this one", "MgSiN₂ ends, before relaxing and in one cell of its face, in MgSiN, N at 0.4 Å, MgSiN at 1.7 Å, N at 2.0 Å", "Ti₃Ge ends, before relaxing and in one cell of its face, in TiGe, Ti₂ at 0.7 Å, Ti at 1.2 Å, TiGe at 1.7 Å"], "other_endings": ["in the same DFT with MgSiN₂ ending in another arrangement of the same planes, which ranks 0.06 J/m² behind: electron barrier 2.48 eV, hole barrier 3.10 eV, dipole +0.52 eV and work of separation 2.96 J/m², with a bare ionisation energy of 6.50 eV for MgSiN₂ and Ti–N nearest across (its joined cell's furthest atom, of Ge, moved 0.84 Å)", "in the same DFT with Ti₃Ge ending in Ti₂, TiGe at 0.8 Å, TiGe at 1.4 Å, Ti₂ at 2.1 Å, which ranks 0.16 J/m² behind: electron barrier 2.38 eV, hole barrier 3.21 eV, dipole +0.19 eV and work of separation 2.79 J/m², with a bare work function of 3.50 eV for Ti₃Ge and Ti–N nearest across (its joined cell's furthest atom, of Ge, moved 1.29 Å; less sure, for a rearranged joined cell)", "another pair of endings ties with the first, in this ranking or in the potential's alone, so its values could have come first"], "bonding": "shortest distance across 1.88 Å (Ti–N, the film's atom first); contacts within 1.17 times their covalent radii and 0.7 Å of both atoms' shortest: Ti–N 9.6 per nm² at 1.88–2.50 Å, Ge–Si 1.9 per nm² at 2.47 Å, Ti–Si 5.7 per nm² at 2.67–2.86 Å, Ge–Mg 1.9 per nm² at 2.77 Å, Ti–Mg 1.9 per nm² at 3.13 Å", "structure": {"cell_A": [[0.0, 5.261, 0.0], [-9.948, 0.0, 0.0], [0.0, 0.0, 48.0]], "symbols": "N Si Mg N N Mg Si N N Si Mg N N Mg Si N N Si Mg N N Mg Si N N Si Mg N N Mg Si N N Si Mg N N Mg Si N N Si Mg N N Mg Si N N Si Mg N N Mg Si N N Si Mg N N Mg Si N N Si Mg N N Mg Si N N Si Mg N N Mg Si N N Si Mg N N Mg Si N N Si Mg N N Mg Si N Ti Ge Ti Ti Ti Ti Ge Ti Ti Ge Ti Ti Ti Ti Ge Ti Ti Ge Ti Ti Ti Ti Ge Ti Ti Ge Ti Ti Ti Ti Ge Ti Ti Ge Ti Ti Ti Ti Ge Ti Ti Ge Ti Ti Ti Ti Ge Ti", "substrate_atoms": 96, "positions_from_the_learned_potential_A": [[-2.08, 2.1, 7.12], [-2.63, 0.65, 7.61], [-0.06, 2.17, 7.28], [-4.25, 0.27, 7.52], [-1.77, 4.99, 8.75], [-2.5, 3.12, 8.86], [-0.04, 4.89, 8.92], [-4.6, 3.2, 9.1], [-4.59, 0.57, 10.34], [-0.07, 2.27, 10.52], [-2.48, 0.45, 10.58], [-1.79, 2.39, 10.71], [-4.28, 2.89, 11.94], [-0.0, 4.82, 12.12], [-2.55, 3.0, 12.14], [-2.1, 4.69, 12.33], [-2.1, 2.06, 13.55], [-2.55, 0.37, 13.74], [-0.0, 2.19, 13.76], [-4.28, 0.26, 13.94], [-1.79, 5.0, 15.17], [-2.49, 3.07, 15.34], [-0.06, 4.89, 15.36], [-4.59, 3.2, 15.55], [-4.59, 0.57, 16.77], [-0.06, 2.26, 16.97], [-2.49, 0.44, 16.98], [-1.79, 2.37, 17.16], [-4.28, 2.89, 18.39], [-0.0, 4.82, 18.57], [-2.55, 3.0, 18.58], [-2.1, 4.69, 18.78], [-2.1, 2.06, 20.0], [-2.54, 0.37, 20.17], [-0.0, 2.21, 20.2], [-4.27, 0.24, 20.41], [-1.76, 5.01, 21.59], [-2.48, 3.1, 21.74], [-0.04, 4.94, 21.81], [-4.6, 3.17, 22.03], [-4.7, 0.53, 23.23], [-0.03, 2.32, 23.4], [-2.61, 0.47, 23.26], [-1.77, 2.28, 23.53], [-4.29, 2.74, 24.85], [-0.08, 5.08, 25.0], [-2.59, 2.98, 24.83], [-2.23, 4.66, 24.87], [-7.05, 2.1, 7.12], [-7.6, 0.65, 7.61], [-5.03, 2.17, 7.28], [-9.23, 0.27, 7.52], [-6.75, 4.99, 8.75], [-7.47, 3.12, 8.86], [-5.02, 4.89, 8.92], [-9.57, 3.2, 9.1], [-9.57, 0.57, 10.34], [-5.04, 2.27, 10.52], [-7.46, 0.45, 10.58], [-6.77, 2.39, 10.71], [-9.25, 2.89, 11.94], [-4.98, 4.82, 12.12], [-7.53, 3.0, 12.14], [-7.08, 4.69, 12.33], [-7.08, 2.06, 13.55], [-7.53, 0.37, 13.74], [-4.98, 2.19, 13.76], [-9.25, 0.26, 13.94], [-6.77, 5.0, 15.17], [-7.46, 3.07, 15.34], [-5.04, 4.89, 15.36], [-9.57, 3.2, 15.55], [-9.57, 0.57, 16.77], [-5.04, 2.26, 16.97], [-7.46, 0.44, 16.98], [-6.77, 2.37, 17.16], [-9.25, 2.89, 18.39], [-4.98, 4.82, 18.57], [-7.53, 3.0, 18.58], [-7.08, 4.69, 18.78], [-7.08, 2.06, 20.0], [-7.53, 0.37, 20.18], [-4.98, 2.17, 20.2], [-9.25, 0.28, 20.37], [-6.79, 4.99, 21.61], [-7.48, 3.06, 21.77], [-5.08, 4.86, 21.8], [-9.56, 3.25, 22.0], [-9.48, 0.65, 23.21], [-5.1, 2.22, 23.41], [-7.4, 0.41, 23.49], [-6.81, 2.39, 23.64], [-9.27, 3.07, 24.84], [-4.87, 4.79, 25.09], [-7.52, 3.07, 25.07], [-6.99, 4.71, 25.42], [-0.26, 2.29, 40.76], [-0.72, 5.0, 40.88], [-4.56, 3.28, 40.07], [-2.76, 1.02, 39.83], [-8.35, 4.87, 39.66], [-5.81, 0.93, 39.21], [-8.1, 2.23, 39.32], [-1.81, 3.56, 38.95], [-0.43, 0.99, 38.28], [-4.01, 4.75, 38.1], [-6.47, 3.66, 37.93], [-3.91, 2.15, 37.53], [-9.38, 3.84, 37.24], [-7.54, 0.81, 37.02], [-1.5, 2.45, 36.44], [-2.15, 5.06, 36.35], [-5.09, 5.05, 35.77], [-5.73, 2.44, 35.69], [-9.66, 0.79, 35.2], [-7.77, 3.86, 34.97], [-3.34, 2.24, 34.59], [-0.77, 3.66, 34.21], [-3.26, 4.83, 33.95], [-6.74, 0.97, 33.87], [-5.47, 3.59, 33.19], [-8.94, 2.19, 33.1], [-1.46, 1.03, 32.85], [-8.86, 4.83, 32.46], [-4.44, 1.23, 32.08], [-2.53, 3.42, 31.85], [-6.5, 5.11, 31.4], [-7.14, 2.45, 31.28], [-0.11, 2.41, 30.71], [-0.71, 5.07, 30.64], [-4.76, 3.55, 30.13], [-2.82, 1.05, 29.61], [-8.22, 4.59, 29.55], [-5.77, 1.14, 29.2], [-8.23, 1.97, 28.95], [-2.0, 3.59, 29.03], [-0.2, 0.47, 28.09], [-4.41, 4.86, 27.83], [-6.65, 3.49, 27.56], [-4.38, 2.32, 26.95], [-9.45, 3.1, 26.94], [-7.42, 0.78, 26.83], [-1.85, 2.02, 27.0], [-2.2, 4.7, 26.74]], "relaxed_positions_A": [[-2.08, 2.1, 7.12], [-2.63, 0.65, 7.61], [-0.06, 2.17, 7.28], [-4.25, 0.27, 7.52], [-1.77, 4.99, 8.75], [-2.5, 3.12, 8.86], [-0.04, 4.89, 8.92], [-4.6, 3.2, 9.1], [-4.59, 0.57, 10.34], [-0.07, 2.27, 10.52], [-2.48, 0.45, 10.58], [-1.79, 2.39, 10.71], [-4.28, 2.89, 11.94], [-0.0, 4.82, 12.12], [-2.55, 3.0, 12.14], [-2.1, 4.69, 12.33], [-2.1, 2.06, 13.55], [-2.55, 0.37, 13.74], [-0.0, 2.19, 13.76], [-4.28, 0.26, 13.94], [-1.79, 5.0, 15.17], [-2.49, 3.07, 15.34], [-0.06, 4.89, 15.36], [-4.59, 3.2, 15.55], [-4.59, 0.57, 16.77], [-0.06, 2.26, 16.97], [-2.49, 0.44, 16.98], [-1.79, 2.37, 17.16], [-4.28, 2.89, 18.39], [-0.0, 4.82, 18.57], [-2.55, 3.0, 18.58], [-2.1, 4.69, 18.78], [-2.1, 2.06, 20.0], [-2.54, 0.37, 20.19], [-0.0, 2.21, 20.21], [-4.27, 0.23, 20.4], [-1.77, 5.01, 21.59], [-2.47, 3.09, 21.77], [-0.03, 4.94, 21.82], [-4.6, 3.17, 22.03], [-4.68, 0.52, 23.24], [-0.02, 2.32, 23.42], [-2.59, 0.45, 23.3], [-1.76, 2.27, 23.54], [-4.28, 2.73, 24.87], [-0.05, 5.11, 25.05], [-2.57, 2.96, 24.87], [-2.2, 4.63, 24.9], [-7.05, 2.1, 7.12], [-7.6, 0.65, 7.61], [-5.03, 2.17, 7.28], [-9.23, 0.27, 7.52], [-6.75, 4.99, 8.75], [-7.47, 3.12, 8.86], [-5.02, 4.89, 8.92], [-9.57, 3.2, 9.1], [-9.57, 0.57, 10.34], [-5.04, 2.27, 10.52], [-7.46, 0.45, 10.58], [-6.77, 2.39, 10.71], [-9.25, 2.89, 11.94], [-4.98, 4.82, 12.12], [-7.53, 3.0, 12.14], [-7.08, 4.69, 12.33], [-7.08, 2.06, 13.55], [-7.53, 0.37, 13.74], [-4.98, 2.19, 13.76], [-9.25, 0.26, 13.94], [-6.77, 5.0, 15.17], [-7.46, 3.07, 15.34], [-5.04, 4.89, 15.36], [-9.57, 3.2, 15.55], [-9.57, 0.57, 16.77], [-5.04, 2.26, 16.97], [-7.46, 0.44, 16.98], [-6.77, 2.37, 17.16], [-9.25, 2.89, 18.39], [-4.98, 4.82, 18.57], [-7.53, 3.0, 18.58], [-7.08, 4.69, 18.78], [-7.08, 2.06, 20.0], [-7.53, 0.37, 20.19], [-4.97, 2.17, 20.22], [-9.26, 0.28, 20.37], [-6.79, 4.99, 21.62], [-7.48, 3.06, 21.8], [-5.07, 4.86, 21.81], [-9.56, 3.25, 22.0], [-9.47, 0.65, 23.21], [-5.09, 2.21, 23.43], [-7.39, 0.42, 23.52], [-6.8, 2.4, 23.64], [-9.26, 3.08, 24.83], [-4.86, 4.79, 25.14], [-7.5, 3.07, 25.1], [-6.98, 4.72, 25.43], [-0.24, 2.26, 40.81], [-0.7, 4.97, 40.93], [-4.54, 3.25, 40.12], [-2.74, 0.99, 39.88], [-8.33, 4.84, 39.71], [-5.79, 0.89, 39.26], [-8.08, 2.2, 39.37], [-1.79, 3.53, 39.0], [-0.41, 0.96, 38.33], [-3.99, 4.72, 38.15], [-6.45, 3.63, 37.98], [-3.89, 2.12, 37.58], [-9.36, 3.81, 37.29], [-7.52, 0.78, 37.07], [-1.48, 2.42, 36.49], [-2.13, 5.03, 36.4], [-5.07, 5.02, 35.82], [-5.71, 2.41, 35.74], [-9.64, 0.76, 35.25], [-7.75, 3.83, 35.02], [-3.32, 2.21, 34.64], [-0.76, 3.63, 34.26], [-3.24, 4.8, 34.0], [-6.72, 0.94, 33.92], [-5.46, 3.56, 33.24], [-8.93, 2.16, 33.15], [-1.44, 1.0, 32.9], [-8.84, 4.8, 32.51], [-4.42, 1.19, 32.13], [-2.51, 3.39, 31.9], [-6.48, 5.08, 31.43], [-7.12, 2.41, 31.33], [-0.1, 2.42, 30.77], [-0.69, 5.08, 30.68], [-4.73, 3.49, 30.15], [-2.83, 1.04, 29.69], [-8.2, 4.62, 29.58], [-5.77, 1.15, 29.21], [-8.24, 1.99, 29.0], [-1.98, 3.55, 29.08], [-0.19, 0.44, 28.12], [-4.4, 4.84, 27.87], [-6.66, 3.51, 27.59], [-4.37, 2.3, 26.98], [-9.46, 3.04, 26.93], [-7.42, 0.8, 26.85], [-1.85, 2.0, 27.03], [-2.18, 4.69, 26.78]], "largest_force_eV_per_A": 0.062}, "run_times": ["structure search with the learned potential PET-MAD and D3 (144 atoms): 820 s on 16 vCPUs (AMD EPYC).", "r²SCAN+rVV10 potentials and edges of a bulk crystal in our DFT code (16 atoms): 6 s on 16 vCPUs (AMD EPYC).", "HSE06 band edges of a bulk crystal in our DFT code (16 atoms): 16 s on 16 vCPUs (AMD EPYC).", "r²SCAN+rVV10 relaxation of a slab in our DFT code, 7 runs (48 to 144 atoms): 46 to 470 s each on 16 vCPUs (AMD EPYC, Intel Xeon).", "r²SCAN+rVV10 single point of a slab in our DFT code, 7 runs (48 to 144 atoms): 51 to 322 s each on 16 vCPUs (AMD EPYC)."]}